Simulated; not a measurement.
{"material": "Fm-3m RbCl(110) on F-43m SiC(110)", "family": "junctions of semiconductors and insulators", "design": {"substrate": "SiC", "film": "RbCl", "fit": 1}, "method": "One abrupt interface between two stoichiometric slabs in vacuum, at 0 K, with the film strained to the substrate. Indices are on the axes of each space group's standard setting. Each crystal was relaxed beforehand in r²SCAN+rVV10 in VASP. The learned potential PET-MAD ranked its faces and endings, and with D3 chose the arrangement, and but for magnetic metals and some other magnets set the film's thinning and inner displacements and each slab's far face, which DFT holds as they are. r²SCAN+rVV10 in our DFT code (PAW, 480 eV, dipole correction) relaxed up to 6 Å on each side of the interface, and the same atoms of each slab alone, for up to three pairs of endings. The values are those of the pair with the highest work of separation less the cost of its two cuts, which is the potential's less what the bare slabs gain in DFT. Band edges are those of the unstrained bulk crystals in HSE06, plus any spin–orbit shift from r²SCAN in VASP, lined up by the atoms' potentials in each slab's middle, and followed to the interface along any field there.", "check_against_measurements": {"summary": "The valence offsets were compared with published measurements on 103 pairs, whatever face was measured, and the conduction offsets on 40, many of them derived from measured gaps. They were 0.91 and 0.93 eV off (root mean square). Half of the valence offsets were within 0.38 eV, but 19 missed by over 1 eV, and the worst by 3.9 eV. Sorted afterwards, those with a face that is said to be made neutral by a partly filled plane, or with a warning of a field, did no better than predicting no change, and those with a gap of over 6 eV were about 1.2 eV off. The work and the dipole are unchecked. About a fifth of the library was added after this comparison: most of its magnets, ordered alloys and semimetals, every crystal of over 24 atoms, and those with Pr, Nd or a noble gas.", "properties": {"valence offset": {"bar": "missed, with a mean error in a change of 0.92 eV, against a bar of 0.35 and 1.76 for predicting no change", "least_change_taken_as_resolved": "0.95 eV"}, "conduction offset": {"bar": "missed, with a mean error in a change of 0.70 eV, against a bar of 0.35 and 1.42 for predicting no change", "least_change_taken_as_resolved": "0.95 eV"}}}, "known_limit": "Our DFT code often warns that a k-mesh, which is shifted off Γ, lacks the crystal's symmetry. For 107 bulk crystals with that warning, the HSE06 gaps were within 0.1 eV of VASP's. Its effect on the slabs is untested.", "warnings": ["Nothing tests how far the two crystals would react in time, or whether this interface could be grown. Other faces, endings or oxygen contents can give very different values."], "caution": "Some of these results are doubtful; see the notes after them.", "substrate": {"formula": "SiC", "space_group": "F-43m", "lattice_lengths_A": [4.35, 4.35, 4.35], "face": "(110)", "cells_in_the_ending": 1, "outer_planes_before_relaxing": "SiC, SiC at 1.5 Å", "on_the_relaxed_bare_face": "each element's outermost atom lies at a depth of 0.0 Å for C and 0.2 Å for Si", "hse06_gap_eV": 2.22, "r2scan_rvv10_gap_without_spin_orbit_coupling_eV": 1.68, "spin_orbit_coupling_included": false, "bare_ionisation_energy_eV": 6.71, "bare_electron_affinity_eV": 4.49}, "film": {"formula": "RbCl", "space_group": "Fm-3m", "lattice_lengths_A": [6.553, 6.553, 6.553], "face": "(110)", "cells_in_the_ending": 1, "outer_planes_before_relaxing": "RbCl, RbCl at 2.3 Å", "on_the_relaxed_bare_face": "each element's outermost atom lies at a depth of 0.0 Å for Cl and 0.0 Å for Rb", "note": "The lattice lengths are the unstrained crystal's, and the bare levels the strained film's.", "hse06_gap_eV": 6.29, "r2scan_rvv10_gap_without_spin_orbit_coupling_eV": 5.52, "spin_orbit_coupling_included": true, "bare_ionisation_energy_eV": 7.0, "bare_electron_affinity_eV": 0.71}, "fit": "4 cells of RbCl(110) on 9 of SiC(110), with [1-10] along [1-1-4], in 120.4 Å² and 280 atoms; the film is strained by −0.4% and −0.4% in the plane and +0.5% along its normal", "values": {"valence_offset_eV": -3.17, "conduction_offset_eV": 0.89, "work_of_separation_J_per_m2": 0.61, "shortest_distance_across_A": 2.27, "interface_dipole_eV": -2.89, "alignment": "straddling (type I), with the lower conduction edge in SiC and the higher valence edge in SiC"}, "standard_errors": {}, "definitions": {"valence_offset_eV": "The film's valence edge less the substrate's.", "conduction_offset_eV": "The film's conduction edge less the substrate's.", "work_of_separation_J_per_m2": "The energy to part the interface into two relaxed slabs, with the film still strained.", "shortest_distance_across_A": "The shortest distance between an atom of the substrate and one of the film.", "interface_dipole_eV": "How far joining raises the film's levels against the substrate's, from where a common vacuum level puts them."}, "search": ["the learned potential PET-MAD, with D3's dispersion, relaxed 32 placings, and has a work of separation of 0.65 J/m² for this one", "SiC ends, before relaxing and in one cell of its face, in SiC, SiC at 1.5 Å", "RbCl ends, before relaxing and in one cell of its face, in RbCl, RbCl at 2.3 Å"], "other_endings": [], "bonding": "shortest distance across 2.27 Å (Cl–Si, the film's atom first); contacts within 1.17 times their covalent radii and 0.7 Å of both atoms' shortest: Cl–Si 3.3 per nm² at 2.27–2.32 Å, Rb–C 6.6 per nm² at 2.96–3.27 Å, Rb–Si 4.2 per nm² at 3.20–3.50 Å", "structure": {"cell_A": [[3.076, 8.701, 0.0], [-12.305, 4.35, 0.0], [0.0, 0.0, 50.4]], "symbols": "Si C Si C Si C Si C Si C Si C Si C Si C Si C Si C Si C Si C Si C Si C Si C Si C Si C Si C Si C Si C Si C Si C Si C Si C Si C Si C Si C Si C Si C Si C Si C Si C Si C Si C Si C Si C Si C Si C Si C Si C Si C Si C Si C Si C Si C Si C Si C Si C Si C Si C Si C Si C Si C Si C Si C Si C Si C Si C Si C Si C Si C Si C Si C Si C Si C Si C Si C Si C Si C Si C Si C Si C Si C Si C Si C Si C Si C Si C Si C Si C Si C Si C Si C Si C Si C Si C Si C Si C Si C Si C Si C Si C Si C Si C Si C Si C Si C Si C Si C Si C Si C Si C Si C Si C Si C Si C Si C Si C Rb Cl Rb Cl Rb Cl Rb Cl Rb Cl Rb Cl Rb Cl Rb Cl Rb Cl Rb Cl Rb Cl Rb Cl Rb Cl Rb Cl Rb Cl Rb Cl Rb Cl Rb Cl Rb Cl Rb Cl Rb Cl Rb Cl Rb Cl Rb Cl Rb Cl Rb Cl Rb Cl Rb Cl Rb Cl Rb Cl Rb Cl Rb Cl", "substrate_atoms": 216, "positions_from_the_learned_potential_A": [[-7.69, 6.3, 7.63], [-9.23, 5.48, 7.39], [-9.23, 4.35, 8.86], [-7.69, 7.64, 8.9], [-7.69, 6.52, 10.47], [-9.23, 5.43, 10.45], [-9.23, 4.35, 11.99], [-7.69, 7.62, 11.99], [-7.69, 6.53, 13.52], [-9.23, 5.44, 13.52], [-9.23, 4.35, 15.06], [-7.69, 7.61, 15.06], [-7.69, 6.53, 16.6], [-9.23, 5.44, 16.6], [-9.23, 4.35, 18.14], [-7.69, 7.61, 18.14], [-7.68, 6.52, 19.67], [-9.23, 5.45, 19.66], [-9.23, 4.35, 21.16], [-7.69, 7.61, 21.2], [-7.68, 6.52, 22.77], [-9.23, 5.48, 22.71], [-9.23, 4.12, 23.94], [-7.7, 7.67, 24.24], [-7.69, 10.65, 7.63], [-9.23, 9.83, 7.39], [-9.23, 8.7, 8.86], [-7.69, 11.99, 8.9], [-7.69, 10.87, 10.47], [-9.23, 9.79, 10.45], [-9.23, 8.7, 11.99], [-7.69, 11.97, 11.99], [-7.69, 10.88, 13.52], [-9.23, 9.79, 13.52], [-9.23, 8.7, 15.06], [-7.69, 11.96, 15.06], [-7.69, 10.88, 16.6], [-9.23, 9.79, 16.6], [-9.23, 8.7, 18.14], [-7.69, 11.96, 18.14], [-7.69, 10.88, 19.67], [-9.23, 9.8, 19.66], [-9.23, 8.7, 21.16], [-7.69, 11.97, 21.2], [-7.69, 10.88, 22.77], [-9.23, 9.83, 22.7], [-9.24, 8.49, 23.92], [-7.68, 11.97, 24.26], [-4.62, 6.3, 7.63], [-6.15, 5.48, 7.39], [-6.15, 4.35, 8.86], [-4.62, 7.64, 8.9], [-4.62, 6.52, 10.47], [-6.15, 5.43, 10.45], [-6.15, 4.35, 11.99], [-4.62, 7.62, 11.99], [-4.61, 6.53, 13.52], [-6.15, 5.44, 13.52], [-6.15, 4.35, 15.06], [-4.61, 7.61, 15.06], [-4.61, 6.53, 16.6], [-6.15, 5.44, 16.6], [-6.15, 4.35, 18.14], [-4.61, 7.61, 18.14], [-4.61, 6.53, 19.68], [-6.15, 5.44, 19.68], [-6.15, 4.35, 21.22], [-4.62, 7.61, 21.21], [-4.62, 6.52, 22.79], [-6.15, 5.45, 22.79], [-6.16, 4.22, 24.24], [-4.61, 7.63, 24.26], [-4.62, 10.65, 7.63], [-6.15, 9.83, 7.39], [-6.15, 8.7, 8.86], [-7.69, 3.29, 8.9], [-4.62, 10.87, 10.47], [-6.15, 9.79, 10.45], [-6.15, 8.7, 11.99], [-7.69, 3.27, 11.99], [-4.61, 10.88, 13.52], [-6.15, 9.79, 13.52], [-6.15, 8.7, 15.06], [-7.69, 3.26, 15.06], [-4.61, 10.88, 16.6], [-6.15, 9.79, 16.6], [-6.15, 8.7, 18.14], [-7.69, 3.26, 18.14], [-4.61, 10.88, 19.68], [-6.15, 9.8, 19.67], [-6.15, 8.7, 21.18], [-7.69, 3.26, 21.21], [-4.61, 10.89, 22.79], [-6.15, 9.81, 22.74], [-6.13, 8.46, 23.99], [-7.7, 3.3, 24.25], [-1.54, 6.3, 7.63], [-3.08, 5.48, 7.39], [-3.08, 4.35, 8.86], [-1.54, 7.64, 8.9], [-1.54, 6.52, 10.47], [-3.08, 5.43, 10.45], [-3.08, 4.35, 11.99], [-1.54, 7.62, 11.99], [-1.54, 6.53, 13.52], [-3.08, 5.44, 13.52], [-3.08, 4.35, 15.06], [-1.54, 7.61, 15.06], [-1.54, 6.53, 16.6], [-3.08, 5.44, 16.6], [-3.08, 4.35, 18.14], [-1.54, 7.61, 18.14], [-1.54, 6.53, 19.68], [-3.08, 5.44, 19.67], [-3.07, 4.34, 21.18], [-1.54, 7.61, 21.22], [-1.54, 6.52, 22.81], [-3.08, 5.46, 22.74], [-3.07, 4.09, 23.96], [-1.57, 7.65, 24.29], [-4.62, 1.95, 7.63], [-3.08, 9.83, 7.39], [-3.08, 8.7, 8.86], [-4.62, 3.29, 8.9], [-4.62, 2.17, 10.47], [-3.08, 9.79, 10.45], [-3.08, 8.7, 11.99], [-4.62, 3.27, 11.99], [-4.61, 2.18, 13.52], [-3.08, 9.79, 13.52], [-3.08, 8.7, 15.06], [-4.61, 3.26, 15.06], [-4.61, 2.18, 16.6], [-3.08, 9.79, 16.6], [-3.08, 8.7, 18.14], [-4.61, 3.26, 18.14], [-4.62, 2.18, 19.68], [-3.08, 9.79, 19.68], [-3.08, 8.69, 21.22], [-4.62, 3.26, 21.22], [-4.62, 2.18, 22.8], [-3.08, 9.81, 22.78], [-3.1, 8.6, 24.21], [-4.61, 3.29, 24.28], [-10.77, 6.3, 7.63], [-0.0, 1.13, 7.39], [-0.0, 0.0, 8.86], [-10.77, 7.64, 8.9], [-10.77, 6.52, 10.47], [-0.0, 1.08, 10.45], [-0.0, 0.0, 11.99], [-10.77, 7.62, 11.99], [-10.77, 6.53, 13.52], [0.0, 1.09, 13.52], [-12.3, 4.35, 15.06], [-10.77, 7.61, 15.06], [-10.77, 6.53, 16.6], [0.0, 1.09, 16.6], [-9.23, 13.05, 18.14], [-10.77, 7.61, 18.14], [-10.77, 6.53, 19.68], [-0.0, 1.09, 19.69], [3.07, 8.7, 21.23], [-10.77, 7.61, 21.21], [-10.77, 6.53, 22.79], [0.01, 1.09, 22.8], [-9.22, 12.91, 24.24], [-10.74, 7.64, 24.26], [1.53, 6.3, 7.63], [-0.0, 5.48, 7.39], [-0.0, 4.35, 8.86], [1.54, 7.64, 8.9], [1.54, 6.52, 10.47], [-0.0, 5.43, 10.45], [-0.0, 4.35, 11.99], [1.54, 7.62, 11.99], [1.54, 6.53, 13.52], [0.0, 5.44, 13.52], [0.0, 4.35, 15.06], [1.54, 7.61, 15.06], [1.54, 6.53, 16.6], [0.0, 5.44, 16.6], [0.0, 4.35, 18.14], [1.54, 7.61, 18.14], [1.53, 6.53, 19.68], [-0.0, 5.44, 19.69], [-0.0, 4.35, 21.24], [1.53, 7.61, 21.21], [1.53, 6.53, 22.8], [-0.0, 5.44, 22.82], [0.02, 4.21, 24.27], [1.55, 7.63, 24.26], [-1.54, 1.95, 7.63], [-3.08, 1.13, 7.39], [-0.0, 8.7, 8.86], [-1.54, 3.29, 8.9], [-1.54, 2.17, 10.47], [-0.0, 9.79, 10.45], [-0.0, 8.7, 11.99], [-1.54, 3.27, 11.99], [-1.54, 2.18, 13.52], [0.0, 9.79, 13.52], [0.0, 8.7, 15.06], [-1.54, 3.26, 15.06], [-1.54, 2.18, 16.6], [-3.08, 1.09, 16.6], [0.0, 8.7, 18.14], [-1.54, 3.26, 18.14], [-1.53, 2.18, 19.68], [-3.08, 1.09, 19.67], [-0.0, 8.7, 21.19], [-1.54, 3.25, 21.23], [-1.53, 2.17, 22.81], [-3.08, 1.11, 22.76], [-0.0, 8.4, 23.97], [-1.54, 3.28, 24.29], [1.59, 6.47, 43.0], [-1.48, 7.56, 43.01], [-2.25, 5.38, 40.77], [0.82, 4.29, 40.8], [1.59, 6.47, 38.42], [-1.48, 7.56, 38.42], [-2.25, 5.38, 36.09], [0.82, 4.29, 36.09], [1.59, 6.47, 33.76], [-1.48, 7.56, 33.76], [-2.25, 5.38, 31.43], [0.82, 4.29, 31.43], [1.63, 6.68, 28.77], [-1.44, 7.66, 29.14], [-2.87, 6.19, 26.65], [0.12, 5.09, 26.32], [-4.56, 8.64, 43.0], [-7.64, 9.73, 43.01], [-8.4, 7.56, 40.77], [-5.33, 6.47, 40.8], [-4.56, 8.64, 38.42], [-7.64, 9.73, 38.42], [-8.41, 7.56, 36.09], [-5.33, 6.47, 36.09], [-4.56, 8.64, 33.76], [-7.64, 9.73, 33.76], [-8.41, 7.56, 31.43], [-5.33, 6.47, 31.43], [-4.52, 8.62, 29.23], [-7.69, 9.54, 29.0], [-9.01, 7.15, 26.83], [-6.18, 5.26, 26.22], [0.05, 2.12, 43.0], [-3.02, 3.21, 43.01], [-0.71, 9.73, 40.77], [2.36, 8.64, 40.8], [0.05, 2.12, 38.42], [-3.02, 3.2, 38.42], [-0.72, 9.73, 36.09], [2.36, 8.64, 36.09], [0.05, 2.12, 33.76], [-3.02, 3.2, 33.76], [-0.72, 9.73, 31.43], [2.36, 8.64, 31.43], [0.01, 2.23, 29.18], [-3.02, 3.39, 29.13], [-3.21, 1.69, 26.53], [0.06, 0.79, 26.29], [-6.1, 4.29, 43.0], [-9.17, 5.38, 43.01], [-6.86, 11.91, 40.77], [-3.79, 10.82, 40.8], [-6.1, 4.29, 38.42], [-9.18, 5.38, 38.42], [-6.87, 11.91, 36.09], [-3.79, 10.82, 36.09], [-6.1, 4.29, 33.76], [-9.18, 5.38, 33.76], [-6.87, 11.91, 31.43], [-3.79, 10.82, 31.43], [-6.09, 4.23, 29.23], [-9.2, 5.18, 29.19], [-6.24, 11.38, 26.83], [-3.24, 9.6, 26.25]], "relaxed_positions_A": [[-7.69, 6.3, 7.63], [-9.23, 5.48, 7.39], [-9.23, 4.35, 8.86], [-7.69, 7.64, 8.9], [-7.69, 6.52, 10.47], [-9.23, 5.43, 10.45], [-9.23, 4.35, 11.99], [-7.69, 7.62, 11.99], [-7.69, 6.53, 13.52], [-9.23, 5.44, 13.52], [-9.23, 4.35, 15.06], [-7.69, 7.61, 15.06], [-7.69, 6.53, 16.6], [-9.23, 5.44, 16.6], [-9.23, 4.35, 18.14], [-7.69, 7.61, 18.14], [-7.69, 6.53, 19.68], [-9.23, 5.45, 19.67], [-9.22, 4.34, 21.18], [-7.69, 7.61, 21.21], [-7.68, 6.52, 22.79], [-9.23, 5.47, 22.73], [-9.23, 4.13, 23.96], [-7.7, 7.67, 24.26], [-7.69, 10.65, 7.63], [-9.23, 9.83, 7.39], [-9.23, 8.7, 8.86], [-7.69, 11.99, 8.9], [-7.69, 10.87, 10.47], [-9.23, 9.79, 10.45], [-9.23, 8.7, 11.99], [-7.69, 11.97, 11.99], [-7.69, 10.88, 13.52], [-9.23, 9.79, 13.52], [-9.23, 8.7, 15.06], [-7.69, 11.96, 15.06], [-7.69, 10.88, 16.6], [-9.23, 9.79, 16.6], [-9.23, 8.7, 18.14], [-7.69, 11.96, 18.14], [-7.69, 10.88, 19.68], [-9.23, 9.8, 19.67], [-9.23, 8.69, 21.17], [-7.69, 11.96, 21.21], [-7.68, 10.89, 22.78], [-9.23, 9.84, 22.72], [-9.24, 8.52, 23.95], [-7.68, 11.96, 24.28], [-4.62, 6.3, 7.63], [-6.15, 5.48, 7.39], [-6.15, 4.35, 8.86], [-4.62, 7.64, 8.9], [-4.62, 6.52, 10.47], [-6.15, 5.43, 10.45], [-6.15, 4.35, 11.99], [-4.62, 7.62, 11.99], [-4.61, 6.53, 13.52], [-6.15, 5.44, 13.52], [-6.15, 4.35, 15.06], [-4.61, 7.61, 15.06], [-4.61, 6.53, 16.6], [-6.15, 5.44, 16.6], [-6.15, 4.35, 18.14], [-4.61, 7.61, 18.14], [-4.61, 6.53, 19.68], [-6.15, 5.44, 19.69], [-6.15, 4.35, 21.23], [-4.61, 7.6, 21.22], [-4.62, 6.53, 22.81], [-6.15, 5.45, 22.8], [-6.16, 4.23, 24.24], [-4.61, 7.64, 24.28], [-4.62, 10.65, 7.63], [-6.15, 9.83, 7.39], [-6.15, 8.7, 8.86], [-7.69, 3.29, 8.9], [-4.62, 10.87, 10.47], [-6.15, 9.79, 10.45], [-6.15, 8.7, 11.99], [-7.69, 3.27, 11.99], [-4.61, 10.88, 13.52], [-6.15, 9.79, 13.52], [-6.15, 8.7, 15.06], [-7.69, 3.26, 15.06], [-4.61, 10.88, 16.6], [-6.15, 9.79, 16.6], [-6.15, 8.7, 18.14], [-7.69, 3.26, 18.14], [-4.61, 10.88, 19.68], [-6.15, 9.8, 19.67], [-6.15, 8.69, 21.19], [-7.69, 3.26, 21.21], [-4.61, 10.89, 22.8], [-6.15, 9.82, 22.75], [-6.14, 8.48, 24.02], [-7.71, 3.3, 24.28], [-1.54, 6.3, 7.63], [-3.08, 5.48, 7.39], [-3.08, 4.35, 8.86], [-1.54, 7.64, 8.9], [-1.54, 6.52, 10.47], [-3.08, 5.43, 10.45], [-3.08, 4.35, 11.99], [-1.54, 7.62, 11.99], [-1.54, 6.53, 13.52], [-3.08, 5.44, 13.52], [-3.08, 4.35, 15.06], [-1.54, 7.61, 15.06], [-1.54, 6.53, 16.6], [-3.08, 5.44, 16.6], [-3.08, 4.35, 18.14], [-1.54, 7.61, 18.14], [-1.54, 6.53, 19.69], [-3.07, 5.44, 19.68], [-3.07, 4.34, 21.19], [-1.54, 7.6, 21.23], [-1.54, 6.53, 22.82], [-3.08, 5.47, 22.76], [-3.08, 4.1, 23.98], [-1.56, 7.65, 24.31], [-4.62, 1.95, 7.63], [-3.08, 9.83, 7.39], [-3.08, 8.7, 8.86], [-4.62, 3.29, 8.9], [-4.62, 2.17, 10.47], [-3.08, 9.79, 10.45], [-3.08, 8.7, 11.99], [-4.62, 3.27, 11.99], [-4.61, 2.18, 13.52], [-3.08, 9.79, 13.52], [-3.08, 8.7, 15.06], [-4.61, 3.26, 15.06], [-4.61, 2.18, 16.6], [-3.08, 9.79, 16.6], [-3.08, 8.7, 18.14], [-4.61, 3.26, 18.14], [-4.62, 2.18, 19.68], [-3.08, 9.79, 19.69], [-3.08, 8.7, 21.23], [-4.61, 3.25, 21.22], [-4.62, 2.18, 22.81], [-3.08, 9.82, 22.79], [-3.09, 8.61, 24.21], [-4.61, 3.28, 24.3], [-10.77, 6.3, 7.63], [-0.0, 1.13, 7.39], [-0.0, 0.0, 8.86], [-10.77, 7.64, 8.9], [-10.77, 6.52, 10.47], [-0.0, 1.08, 10.45], [-0.0, 0.0, 11.99], [-10.77, 7.62, 11.99], [-10.77, 6.53, 13.52], [0.0, 1.09, 13.52], [-12.3, 4.35, 15.06], [-10.77, 7.61, 15.06], [-10.77, 6.53, 16.6], [0.0, 1.09, 16.6], [-9.23, 13.05, 18.14], [-10.77, 7.61, 18.14], [-10.77, 6.53, 19.68], [-0.0, 1.09, 19.69], [3.07, 8.7, 21.24], [-10.77, 7.61, 21.22], [-10.77, 6.53, 22.8], [0.01, 1.1, 22.82], [-9.22, 12.91, 24.24], [-10.73, 7.64, 24.28], [1.53, 6.3, 7.63], [-0.0, 5.48, 7.39], [-0.0, 4.35, 8.86], [1.54, 7.64, 8.9], [1.54, 6.52, 10.47], [-0.0, 5.43, 10.45], [-0.0, 4.35, 11.99], [1.54, 7.62, 11.99], [1.54, 6.53, 13.52], [0.0, 5.44, 13.52], [0.0, 4.35, 15.06], [1.54, 7.61, 15.06], [1.54, 6.53, 16.6], [0.0, 5.44, 16.6], [0.0, 4.35, 18.14], [1.54, 7.61, 18.14], [1.53, 6.53, 19.68], [-0.0, 5.44, 19.69], [-0.0, 4.35, 21.24], [1.53, 7.61, 21.22], [1.53, 6.53, 22.81], [-0.0, 5.44, 22.83], [0.01, 4.21, 24.27], [1.55, 7.62, 24.3], [-1.54, 1.95, 7.63], [-3.08, 1.13, 7.39], [-0.0, 8.7, 8.86], [-1.54, 3.29, 8.9], [-1.54, 2.17, 10.47], [-0.0, 9.79, 10.45], [-0.0, 8.7, 11.99], [-1.54, 3.27, 11.99], [-1.54, 2.18, 13.52], [0.0, 9.79, 13.52], [0.0, 8.7, 15.06], [-1.54, 3.26, 15.06], [-1.54, 2.18, 16.6], [-3.08, 1.09, 16.6], [0.0, 8.7, 18.14], [-1.54, 3.26, 18.14], [-1.53, 2.18, 19.69], [-3.08, 1.09, 19.68], [-0.0, 8.69, 21.2], [-1.54, 3.25, 21.23], [-1.53, 2.17, 22.82], [-3.08, 1.1, 22.78], [0.0, 8.42, 24.0], [-1.55, 3.28, 24.31], [1.58, 6.42, 42.98], [-1.5, 7.51, 42.99], [-2.26, 5.33, 40.75], [0.81, 4.24, 40.79], [1.58, 6.42, 38.4], [-1.5, 7.51, 38.4], [-2.26, 5.33, 36.07], [0.81, 4.24, 36.07], [1.58, 6.42, 33.75], [-1.5, 7.51, 33.75], [-2.26, 5.33, 31.42], [0.81, 4.24, 31.42], [1.69, 6.81, 28.51], [-1.45, 7.58, 29.18], [-2.87, 6.17, 26.64], [0.1, 5.0, 26.4], [-4.58, 8.59, 42.98], [-7.65, 9.69, 42.99], [-8.41, 7.51, 40.75], [-5.34, 6.42, 40.79], [-4.57, 8.59, 38.4], [-7.65, 9.68, 38.4], [-8.42, 7.51, 36.07], [-5.34, 6.42, 36.07], [-4.57, 8.59, 33.75], [-7.65, 9.68, 33.75], [-8.42, 7.51, 31.42], [-5.34, 6.42, 31.42], [-4.53, 8.56, 29.17], [-7.71, 9.49, 29.0], [-9.06, 7.06, 26.82], [-6.2, 5.25, 26.26], [0.04, 2.07, 42.98], [-3.03, 3.16, 42.99], [-0.72, 9.68, 40.75], [2.35, 8.59, 40.79], [0.04, 2.07, 38.4], [-3.03, 3.16, 38.4], [-0.73, 9.68, 36.07], [2.35, 8.59, 36.07], [0.04, 2.07, 33.75], [-3.03, 3.16, 33.75], [-0.73, 9.68, 31.42], [2.35, 8.59, 31.42], [0.03, 2.29, 29.11], [-3.05, 3.31, 29.18], [-3.2, 1.69, 26.52], [0.07, 0.74, 26.36], [-6.11, 4.24, 42.98], [-9.19, 5.34, 42.99], [-6.87, 11.86, 40.75], [-3.8, 10.77, 40.79], [-6.11, 4.24, 38.4], [-9.19, 5.33, 38.4], [-6.88, 11.86, 36.07], [-3.8, 10.77, 36.07], [-6.11, 4.24, 33.75], [-9.19, 5.33, 33.75], [-6.88, 11.86, 31.42], [-3.8, 10.77, 31.42], [-6.09, 4.18, 29.2], [-9.19, 5.14, 29.23], [-6.2, 11.33, 26.85], [-3.24, 9.58, 26.32]], "largest_force_eV_per_A": 0.046}, "notes_on_the_results": {"warnings": ["The joined cell has rearranged, moving an atom of Cl in RbCl by 1.5 Å, and another search could end elsewhere."]}, "run_times": ["structure search with the learned potential PET-MAD and D3 (280 atoms): 1,168 s on 16 vCPUs (AMD EPYC).", "r²SCAN+rVV10 potentials and edges of a bulk crystal in our DFT code, 2 runs (2 atoms): 4 to 6 s each on 16 vCPUs (AMD EPYC, Intel Xeon).", "HSE06 band edges of a bulk crystal in our DFT code, 2 runs (2 atoms): 5 to 8 s each on 16 vCPUs (AMD EPYC, Intel Xeon).", "r²SCAN+rVV10 relaxation of a slab in our DFT code, 3 runs (64 to 280 atoms): 52 to 1,047 s each on 16 vCPUs (Intel Xeon).", "r²SCAN+rVV10 single point of a slab in our DFT code, 3 runs (64 to 280 atoms): 41 to 210 s each on 16 vCPUs (Intel Xeon)."]}